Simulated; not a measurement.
{"material": "I-42d ZnSnSb₂(110) on P-31m BaSb₂O₆(10-11)", "family": "junctions of semiconductors and insulators", "design": {"substrate": "BaSb2O6", "film": "ZnSnSb2", "fit": 1}, "method": "One abrupt interface between two stoichiometric slabs in vacuum, at 0 K, with the film strained to the substrate. Indices are on the axes of each space group's standard setting. Each crystal was relaxed beforehand in r²SCAN+rVV10 in VASP. The learned potential PET-MAD ranked its faces and endings, and with D3 chose the arrangement, and but for magnetic metals and some other magnets set the film's thinning and inner displacements and each slab's far face, which DFT holds as they are. r²SCAN+rVV10 in our DFT code (PAW, 480 eV, dipole correction) relaxed up to 6 Å on each side of the interface, and the same atoms of each slab alone, for up to three pairs of endings. The values are those of the pair with the highest work of separation less the cost of its two cuts, which is the potential's less what the bare slabs gain in DFT. Band edges are those of the unstrained bulk crystals in HSE06, plus any spin–orbit shift from r²SCAN in VASP, lined up by the atoms' potentials in each slab's middle, and followed to the interface along any field there.", "check_against_measurements": {"summary": "The valence offsets were compared with published measurements on 103 pairs, whatever face was measured, and the conduction offsets on 40, many of them derived from measured gaps. They were 0.91 and 0.93 eV off (root mean square). Half of the valence offsets were within 0.38 eV, but 19 missed by over 1 eV, and the worst by 3.9 eV. Sorted afterwards, those with a face that is said to be made neutral by a partly filled plane, or with a warning of a field, did no better than predicting no change, and those with a gap of over 6 eV were about 1.2 eV off. The work and the dipole are unchecked. About a fifth of the library was added after this comparison: most of its magnets, ordered alloys and semimetals, every crystal of over 24 atoms, and those with Pr, Nd or a noble gas.", "properties": {"valence offset": {"bar": "missed, with a mean error in a change of 0.92 eV, against a bar of 0.35 and 1.76 for predicting no change", "least_change_taken_as_resolved": "0.95 eV"}, "conduction offset": {"bar": "missed, with a mean error in a change of 0.70 eV, against a bar of 0.35 and 1.42 for predicting no change", "least_change_taken_as_resolved": "0.95 eV"}}}, "known_limit": "Our DFT code often warns that a k-mesh, which is shifted off Γ, lacks the crystal's symmetry. For 107 bulk crystals with that warning, the HSE06 gaps were within 0.1 eV of VASP's. Its effect on the slabs is untested.", "warnings": ["Nothing tests how far the two crystals would react in time, or whether this interface could be grown. Other faces, endings or oxygen contents can give very different values."], "caution": "Some of these results are doubtful; see the notes after them.", "substrate": {"formula": "BaSb2O6", "space_group": "P-31m", "lattice_lengths_A": [5.313, 5.313, 5.758], "face": "(10-11)", "cells_in_the_ending": 1, "outer_planes_before_relaxing": "O₂, Sb at 0.5 Å, BaO at 1.0 Å, O at 1.4 Å", "on_the_relaxed_bare_face": "each element's outermost atom lies at a depth of 0.0 Å for O, 0.7 Å for Sb and 1.0 Å for Ba", "hse06_gap_eV": 4.87, "r2scan_rvv10_gap_without_spin_orbit_coupling_eV": 3.77, "spin_orbit_coupling_included": true, "bare_ionisation_energy_eV": 8.55, "bare_electron_affinity_eV": 3.69}, "film": {"formula": "ZnSnSb2", "space_group": "I-42d", "lattice_lengths_A": [6.287, 6.287, 12.616], "face": "(110)", "cells_in_the_ending": 1, "outer_planes_before_relaxing": "ZnSnSb₂, ZnSnSb₂ at 2.3 Å", "on_the_relaxed_bare_face": "each element's outermost atom lies at a depth of 0.0 Å for Sb, 0.8 Å for Sn and 0.8 Å for Zn", "note": "The lattice lengths are the unstrained crystal's, and the bare levels the strained film's.", "hse06_gap_eV": 0.36, "r2scan_rvv10_gap_without_spin_orbit_coupling_eV": 0.23, "spin_orbit_coupling_included": true, "bare_ionisation_energy_eV": 4.66, "bare_electron_affinity_eV": 4.3}, "fit": "2 cells of ZnSnSb₂(110) on 3 of BaSb₂O₆(10-11), with [1-1-1] along [2-1-1-3], in 117.5 Å² and 242 atoms; the film is strained by +3.3% and +1.4% in the plane and −1.3% along its normal", "values": {"valence_offset_eV": 3.23, "conduction_offset_eV": -1.28, "work_of_separation_J_per_m2": 0.83, "shortest_distance_across_A": 1.9, "interface_dipole_eV": -0.67, "alignment": "straddling (type I), with the lower conduction edge in ZnSnSb₂ and the higher valence edge in ZnSnSb₂"}, "standard_errors": {}, "definitions": {"valence_offset_eV": "The film's valence edge less the substrate's.", "conduction_offset_eV": "The film's conduction edge less the substrate's.", "work_of_separation_J_per_m2": "The energy to part the interface into two relaxed slabs, with the film still strained.", "shortest_distance_across_A": "The shortest distance between an atom of the substrate and one of the film.", "interface_dipole_eV": "How far joining raises the film's levels against the substrate's, from where a common vacuum level puts them."}, "search": ["the learned potential PET-MAD, with D3's dispersion, relaxed 32 placings, and has a work of separation of 0.79 J/m² for this one", "BaSb₂O₆ ends, before relaxing and in one cell of its face, in O₂, Sb at 0.5 Å, BaO at 1.0 Å, O at 1.4 Å", "ZnSnSb₂ ends, before relaxing and in one cell of its face, in ZnSnSb₂, ZnSnSb₂ at 2.3 Å"], "other_endings": [], "bonding": "shortest distance across 1.90 Å (Zn–O, the film's atom first); contacts within 1.17 times their covalent radii and 0.7 Å of both atoms' shortest: Zn–O 0.9 per nm² at 1.90 Å, Sb–O 1.7 per nm² at 1.92–2.03 Å, Sn–O 1.7 per nm² at 1.98–2.05 Å, Sb–Sb 0.9 per nm² at 2.84 Å, Zn–Sb 0.9 per nm² at 2.98 Å, Sb–Ba 0.9 per nm² at 3.46 Å", "structure": {"cell_A": [[2.657, 7.371, 0.0], [-13.284, 7.371, 0.0], [0.0, 0.0, 56.0]], "symbols": "O O Sb O Ba O Sb O O O O Sb O Ba O Sb O O O O Sb O Ba O Sb O O O O Sb O Ba O Sb O O O O Sb O Ba O Sb O O O O Sb O Ba O Sb O O O O Sb O Ba O Sb O O O O Sb O Ba O Sb O O O O Sb O Ba O Sb O O O O Sb O Ba O Sb O O O O Sb O Ba O Sb O O O O Sb O Ba O Sb O O O O Sb O Ba O Sb O O O O Sb O Ba O Sb O O O O Sb O Ba O Sb O O O O Sb O Ba O Sb O O O O Sb O Ba O Sb O O O O Sb O Ba O Sb O O Sb Zn Sn Sb Sb Zn Sn Sb Sb Zn Sn Sb Sb Zn Sn Sb Sb Zn Sn Sb Sb Zn Sn Sb Sb Zn Sn Sb Sb Zn Sn Sb Sb Zn Sn Sb Sb Zn Sn Sb Sb Zn Sn Sb Sb Zn Sn Sb Sb Zn Sn Sb Sb Zn Sn Sb Sb Zn Sn Sb Sb Zn Sn Sb Sb Zn Sn Sb Sb Zn Sn Sb Sb Zn Sn Sb Sb Zn Sn Sb", "substrate_atoms": 162, "positions_from_the_learned_potential_A": [[-6.38, 11.77, 7.02], [-7.58, 9.02, 6.98], [-7.93, 10.71, 7.69], [-8.96, 12.43, 7.73], [-5.44, 7.72, 8.01], [-4.34, 10.11, 8.53], [-7.97, 4.48, 8.68], [-8.58, 6.35, 9.13], [-6.91, 10.83, 9.36], [-6.32, 7.47, 10.53], [-7.32, 4.65, 10.57], [-7.97, 6.46, 11.05], [-3.67, 8.14, 11.38], [-8.01, 10.63, 11.73], [-9.61, 5.73, 11.95], [-5.31, 7.42, 12.27], [-5.93, 9.25, 12.77], [-9.61, 13.77, 12.78], [-8.99, 10.35, 14.15], [-4.7, 7.5, 14.16], [-5.31, 9.33, 14.66], [-6.33, 11.02, 14.98], [-7.97, 6.12, 15.26], [-6.95, 8.6, 15.55], [-7.97, 10.29, 15.86], [-8.58, 12.12, 16.36], [-4.29, 9.27, 16.38], [-8.99, 5.85, 17.74], [-7.36, 10.37, 17.76], [-7.97, 12.2, 18.26], [-11.65, 6.52, 18.57], [-5.31, 9.0, 18.86], [-6.95, 4.1, 19.14], [-7.97, 5.79, 19.46], [-3.27, 7.62, 19.95], [-6.95, 12.14, 19.97], [-6.33, 8.73, 21.34], [-10.01, 13.24, 21.35], [-7.97, 7.71, 21.85], [-3.66, 9.41, 22.16], [-8.08, 11.91, 22.62], [-9.58, 6.98, 22.79], [-5.3, 8.7, 23.04], [-5.99, 10.52, 23.53], [-6.91, 7.61, 23.53], [-9.16, 11.53, 25.3], [-4.73, 8.78, 24.94], [-5.53, 10.57, 25.49], [-6.58, 12.25, 25.84], [-7.94, 7.19, 25.78], [-7.15, 9.73, 26.2], [-8.07, 11.47, 27.0], [-9.18, 13.35, 27.55], [-4.56, 10.52, 27.2], [-11.69, 11.77, 7.02], [0.39, 1.65, 6.98], [0.04, 3.34, 7.69], [-0.99, 5.06, 7.73], [-10.75, 7.72, 8.01], [-9.65, 10.11, 8.53], [-10.63, 11.86, 8.68], [2.05, 6.35, 9.13], [1.06, 3.46, 9.36], [-11.63, 7.47, 10.53], [-9.98, 12.02, 10.57], [-10.63, 13.83, 11.05], [-8.99, 8.14, 11.38], [-0.04, 3.26, 11.73], [1.02, 5.73, 11.95], [-10.63, 7.42, 12.27], [-11.24, 9.25, 12.77], [-1.64, 6.39, 12.78], [-1.02, 2.98, 14.15], [-10.01, 7.5, 14.16], [-10.63, 9.33, 14.66], [-11.65, 11.02, 14.98], [-10.63, 13.5, 15.26], [-12.26, 8.6, 15.55], [0.0, 2.92, 15.86], [-0.61, 4.75, 16.36], [-9.61, 9.27, 16.38], [1.64, 5.85, 17.74], [0.61, 3.0, 17.76], [-0.0, 4.83, 18.26], [-1.02, 6.52, 18.57], [-10.63, 9.0, 18.86], [-9.61, 11.47, 19.14], [-10.63, 13.16, 19.46], [-8.58, 7.62, 19.95], [1.02, 4.77, 19.97], [-11.65, 8.73, 21.34], [-2.04, 5.87, 21.35], [-0.0, 0.33, 21.85], [-8.98, 9.4, 22.2], [-0.07, 4.54, 22.61], [1.04, 7.0, 22.79], [-10.62, 8.68, 23.06], [-11.25, 10.5, 23.56], [-12.23, 7.58, 23.54], [-1.21, 4.36, 25.27], [-10.11, 8.71, 25.0], [-10.84, 10.5, 25.53], [1.47, 4.84, 25.78], [2.55, 7.24, 25.79], [0.74, 2.4, 26.21], [-0.09, 4.14, 26.95], [-0.48, 6.7, 27.33], [-10.07, 10.27, 27.4], [-3.72, 4.4, 7.02], [-2.27, 9.02, 6.98], [-5.27, 3.34, 7.69], [-6.31, 5.06, 7.73], [-0.12, 7.72, 8.01], [-1.68, 2.74, 8.53], [-2.66, 4.48, 8.68], [-3.27, 6.35, 9.13], [-4.26, 3.46, 9.36], [-1.01, 7.47, 10.53], [-2.01, 4.65, 10.57], [-2.66, 6.46, 11.05], [-1.01, 0.77, 11.38], [-5.36, 3.26, 11.73], [-4.29, 5.73, 11.95], [0.0, 7.42, 12.27], [-3.27, 1.88, 12.77], [-6.95, 6.39, 12.78], [-3.68, 10.35, 14.15], [0.61, 7.5, 14.16], [-2.66, 1.96, 14.66], [-3.68, 3.65, 14.98], [-2.66, 6.12, 15.26], [-1.64, 8.6, 15.55], [-2.66, 10.29, 15.86], [-5.93, 4.75, 16.36], [-1.64, 1.9, 16.38], [-3.68, 5.85, 17.74], [-4.7, 3.0, 17.76], [-5.31, 4.83, 18.26], [-6.33, 6.52, 18.57], [-2.66, 1.63, 18.86], [-1.64, 4.1, 19.14], [-2.66, 5.79, 19.46], [2.04, 7.62, 19.95], [-4.29, 4.77, 19.97], [-1.02, 8.73, 21.34], [-7.36, 5.87, 21.35], [-2.66, 7.71, 21.85], [-1.0, 2.04, 22.18], [-5.37, 4.53, 22.52], [-4.27, 7.0, 22.77], [-0.0, 8.71, 23.05], [-3.24, 3.19, 23.54], [-1.62, 7.64, 23.56], [-6.56, 4.37, 25.04], [-2.09, 1.4, 24.95], [-2.8, 3.18, 25.52], [-3.84, 4.84, 25.87], [-2.69, 7.24, 25.9], [-1.89, 9.78, 26.11], [-5.52, 4.1, 26.72], [-5.78, 6.04, 27.28], [-1.94, 2.93, 27.29], [-11.93, 7.2, 49.0], [-12.24, 9.78, 48.26], [-1.52, 5.98, 48.26], [-1.29, 3.34, 49.02], [-10.36, 10.79, 46.73], [-2.45, 2.65, 46.73], [-10.5, 13.64, 46.62], [0.13, 7.34, 46.47], [-1.22, 3.6, 44.55], [-1.17, 6.27, 44.42], [-11.81, 9.95, 44.42], [-11.71, 7.1, 44.31], [0.25, 7.1, 42.34], [-10.47, 13.64, 42.23], [-2.51, 2.58, 42.23], [-10.52, 10.97, 42.11], [-11.84, 7.29, 40.15], [-11.8, 9.95, 40.03], [-1.18, 6.27, 40.03], [-1.08, 3.41, 39.92], [-10.38, 10.78, 37.96], [-2.5, 2.58, 37.85], [-10.48, 13.64, 37.84], [0.11, 7.29, 37.72], [-1.22, 3.6, 35.77], [-1.17, 6.27, 35.64], [-11.81, 9.95, 35.65], [-11.71, 7.1, 35.53], [0.21, 7.08, 33.55], [-10.56, 13.57, 33.54], [-2.51, 2.57, 33.46], [-10.51, 10.93, 33.3], [-11.89, 7.16, 31.5], [-11.96, 9.75, 31.37], [-1.16, 6.25, 31.18], [-1.07, 3.4, 31.15], [-10.46, 10.57, 29.35], [-2.53, 2.66, 29.07], [-10.32, 13.36, 29.18], [0.3, 7.34, 28.96], [-3.96, 7.2, 49.0], [-4.27, 9.78, 48.26], [-9.49, 5.98, 48.26], [-6.61, 10.71, 49.02], [-5.05, 3.42, 46.73], [-7.76, 10.02, 46.73], [-5.18, 6.27, 46.62], [-7.84, 7.34, 46.47], [-6.54, 10.97, 44.55], [-9.14, 6.27, 44.42], [-3.84, 9.95, 44.42], [-3.74, 7.1, 44.31], [-7.72, 7.1, 42.34], [-5.16, 6.27, 42.23], [-7.82, 9.95, 42.23], [-5.2, 3.6, 42.11], [-3.87, 7.29, 40.15], [-3.83, 9.95, 40.03], [-9.15, 6.27, 40.03], [-6.39, 10.78, 39.92], [-5.06, 3.41, 37.96], [-7.82, 9.95, 37.85], [-5.17, 6.27, 37.84], [-7.86, 7.29, 37.72], [-6.53, 10.97, 35.77], [-9.14, 6.27, 35.64], [-3.84, 9.95, 35.65], [-3.74, 7.1, 35.53], [-7.62, 7.16, 33.69], [-5.08, 6.3, 33.39], [-7.78, 9.98, 33.45], [-5.17, 3.63, 33.37], [-3.83, 7.32, 31.26], [-3.75, 9.93, 31.29], [-9.16, 6.4, 31.48], [-6.21, 10.96, 31.28], [-4.93, 3.56, 29.42], [-7.9, 10.18, 29.55], [-5.67, 6.25, 29.32], [-8.12, 7.56, 29.21]], "relaxed_positions_A": [[-6.38, 11.77, 7.02], [-7.58, 9.02, 6.98], [-7.93, 10.71, 7.69], [-8.96, 12.43, 7.73], [-5.44, 7.72, 8.01], [-4.34, 10.11, 8.53], [-7.97, 4.48, 8.68], [-8.58, 6.35, 9.13], [-6.91, 10.83, 9.36], [-6.32, 7.47, 10.53], [-7.32, 4.65, 10.57], [-7.97, 6.46, 11.05], [-3.67, 8.14, 11.38], [-8.01, 10.63, 11.73], [-9.61, 5.73, 11.95], [-5.31, 7.42, 12.27], [-5.93, 9.25, 12.77], [-9.61, 13.77, 12.78], [-8.99, 10.35, 14.15], [-4.7, 7.5, 14.16], [-5.31, 9.33, 14.66], [-6.33, 11.02, 14.98], [-7.97, 6.12, 15.26], [-6.95, 8.6, 15.55], [-7.97, 10.29, 15.86], [-8.58, 12.12, 16.36], [-4.29, 9.27, 16.38], [-8.99, 5.85, 17.74], [-7.36, 10.37, 17.76], [-7.97, 12.2, 18.26], [-11.65, 6.52, 18.57], [-5.31, 9.0, 18.86], [-6.95, 4.1, 19.14], [-7.97, 5.79, 19.46], [-3.27, 7.62, 19.95], [-6.95, 12.14, 19.97], [-6.33, 8.73, 21.34], [-10.01, 13.24, 21.35], [-7.97, 7.71, 21.85], [-3.66, 9.41, 22.15], [-8.07, 11.91, 22.61], [-9.58, 6.99, 22.79], [-5.3, 8.7, 23.03], [-5.97, 10.53, 23.5], [-6.9, 7.61, 23.52], [-9.17, 11.53, 25.27], [-4.73, 8.79, 24.92], [-5.52, 10.58, 25.46], [-6.59, 12.26, 25.8], [-7.94, 7.18, 25.77], [-7.15, 9.74, 26.17], [-8.07, 11.46, 26.95], [-9.19, 13.37, 27.54], [-4.57, 10.53, 27.17], [-11.69, 11.77, 7.02], [0.39, 1.65, 6.98], [0.04, 3.34, 7.69], [-0.99, 5.06, 7.73], [-10.75, 7.72, 8.01], [-9.65, 10.11, 8.53], [-10.63, 11.86, 8.68], [2.05, 6.35, 9.13], [1.06, 3.46, 9.36], [-11.63, 7.47, 10.53], [-9.98, 12.02, 10.57], [-10.63, 13.83, 11.05], [-8.99, 8.14, 11.38], [-0.04, 3.26, 11.73], [1.02, 5.73, 11.95], [-10.63, 7.42, 12.27], [-11.24, 9.25, 12.77], [-1.64, 6.39, 12.78], [-1.02, 2.98, 14.15], [-10.01, 7.5, 14.16], [-10.63, 9.33, 14.66], [-11.65, 11.02, 14.98], [-10.63, 13.5, 15.26], [-12.26, 8.6, 15.55], [0.0, 2.92, 15.86], [-0.61, 4.75, 16.36], [-9.61, 9.27, 16.38], [1.64, 5.85, 17.74], [0.61, 3.0, 17.76], [0.0, 4.83, 18.26], [-1.02, 6.52, 18.57], [-10.63, 9.0, 18.86], [-9.61, 11.47, 19.14], [-10.63, 13.16, 19.46], [-8.58, 7.62, 19.95], [1.02, 4.77, 19.97], [-11.65, 8.73, 21.34], [-2.04, 5.87, 21.35], [0.0, 0.33, 21.85], [-8.98, 9.4, 22.2], [-0.08, 4.54, 22.6], [1.04, 7.0, 22.79], [-10.62, 8.68, 23.06], [-11.25, 10.5, 23.55], [-12.23, 7.58, 23.53], [-1.21, 4.35, 25.24], [-10.12, 8.71, 24.99], [-10.85, 10.5, 25.52], [1.47, 4.84, 25.78], [2.55, 7.25, 25.78], [0.74, 2.41, 26.22], [-0.12, 4.15, 26.92], [-0.52, 6.67, 27.32], [-10.05, 10.27, 27.38], [-3.72, 4.4, 7.02], [-2.27, 9.02, 6.98], [-5.27, 3.34, 7.69], [-6.31, 5.06, 7.73], [-0.12, 7.72, 8.01], [-1.68, 2.74, 8.53], [-2.66, 4.48, 8.68], [-3.27, 6.35, 9.13], [-4.26, 3.46, 9.36], [-1.01, 7.47, 10.53], [-2.01, 4.65, 10.57], [-2.66, 6.46, 11.05], [-1.01, 0.77, 11.38], [-5.36, 3.26, 11.73], [-4.29, 5.73, 11.95], [0.0, 7.42, 12.27], [-3.27, 1.88, 12.77], [-6.95, 6.39, 12.78], [-3.68, 10.35, 14.15], [0.61, 7.5, 14.16], [-2.66, 1.96, 14.66], [-3.68, 3.65, 14.98], [-2.66, 6.12, 15.26], [-1.64, 8.6, 15.55], [-2.66, 10.29, 15.86], [-5.93, 4.75, 16.36], [-1.64, 1.9, 16.38], [-3.68, 5.85, 17.74], [-4.7, 3.0, 17.76], [-5.31, 4.83, 18.26], [-6.33, 6.52, 18.57], [-2.66, 1.63, 18.86], [-1.64, 4.1, 19.14], [-2.66, 5.79, 19.46], [2.04, 7.62, 19.95], [-4.29, 4.77, 19.97], [-1.02, 8.73, 21.34], [-7.36, 5.87, 21.35], [-2.66, 7.71, 21.85], [-1.0, 2.03, 22.18], [-5.36, 4.53, 22.52], [-4.27, 7.0, 22.77], [-0.0, 8.7, 23.04], [-3.23, 3.18, 23.52], [-1.62, 7.63, 23.55], [-6.57, 4.4, 25.03], [-2.1, 1.41, 24.94], [-2.82, 3.18, 25.49], [-3.84, 4.84, 25.83], [-2.73, 7.25, 25.9], [-1.9, 9.79, 26.1], [-5.52, 4.12, 26.7], [-5.73, 6.08, 27.26], [-1.95, 2.94, 27.26], [-11.92, 7.19, 49.0], [-12.22, 9.77, 48.26], [-1.5, 5.97, 48.26], [-1.28, 3.33, 49.02], [-10.35, 10.78, 46.72], [-2.44, 2.64, 46.73], [-10.48, 13.63, 46.62], [0.15, 7.34, 46.47], [-1.21, 3.59, 44.55], [-1.16, 6.26, 44.42], [-11.79, 9.94, 44.42], [-11.69, 7.09, 44.31], [0.26, 7.09, 42.34], [-10.46, 13.63, 42.23], [-2.49, 2.57, 42.23], [-10.5, 10.97, 42.11], [-11.83, 7.28, 40.15], [-11.78, 9.94, 40.03], [-1.17, 6.26, 40.03], [-1.06, 3.4, 39.92], [-10.36, 10.77, 37.95], [-2.49, 2.57, 37.84], [-10.46, 13.63, 37.84], [0.13, 7.28, 37.72], [-1.2, 3.59, 35.76], [-1.16, 6.26, 35.64], [-11.79, 9.94, 35.64], [-11.69, 7.09, 35.53], [0.21, 7.07, 33.53], [-10.56, 13.57, 33.55], [-2.5, 2.56, 33.45], [-10.5, 10.92, 33.28], [-11.89, 7.13, 31.51], [-11.98, 9.72, 31.41], [-1.14, 6.21, 31.17], [-1.08, 3.37, 31.13], [-10.45, 10.53, 29.36], [-2.54, 2.68, 29.05], [-10.31, 13.31, 29.17], [0.29, 7.33, 28.93], [-3.95, 7.19, 49.0], [-4.25, 9.77, 48.26], [-9.47, 5.97, 48.26], [-6.59, 10.7, 49.02], [-5.03, 3.41, 46.72], [-7.75, 10.01, 46.73], [-5.17, 6.26, 46.62], [-7.82, 7.34, 46.47], [-6.52, 10.96, 44.55], [-9.13, 6.26, 44.42], [-3.82, 9.94, 44.42], [-3.72, 7.09, 44.31], [-7.71, 7.09, 42.34], [-5.15, 6.26, 42.23], [-7.81, 9.94, 42.23], [-5.19, 3.59, 42.11], [-3.86, 7.28, 40.15], [-3.81, 9.94, 40.03], [-9.14, 6.26, 40.03], [-6.38, 10.77, 39.92], [-5.05, 3.4, 37.95], [-7.8, 9.94, 37.84], [-5.15, 6.26, 37.84], [-7.84, 7.28, 37.72], [-6.52, 10.97, 35.76], [-9.13, 6.26, 35.64], [-3.82, 9.94, 35.64], [-3.72, 7.09, 35.53], [-7.61, 7.14, 33.69], [-5.06, 6.29, 33.38], [-7.77, 9.97, 33.45], [-5.16, 3.62, 33.35], [-3.81, 7.31, 31.25], [-3.77, 9.9, 31.31], [-9.16, 6.36, 31.51], [-6.22, 10.92, 31.28], [-4.95, 3.54, 29.43], [-7.91, 10.08, 29.59], [-5.63, 6.23, 29.31], [-8.13, 7.48, 29.22]], "largest_force_eV_per_A": 0.059}, "notes_on_the_results": {"warnings": ["r²SCAN all but closes ZnSnSb₂'s gap, so its edges are less sure."]}, "run_times": ["structure search with the learned potential PET-MAD and D3 (242 atoms): 710 s on 16 vCPUs (AMD EPYC).", "r²SCAN+rVV10 potentials and edges of a bulk crystal in our DFT code, 2 runs (8 to 9 atoms): 5 to 10 s each on 16 vCPUs (AMD EPYC).", "HSE06 band edges of a bulk crystal in our DFT code, 2 runs (8 to 9 atoms): 8 to 34 s each on 16 vCPUs (AMD EPYC, Intel Xeon).", "r²SCAN+rVV10 relaxation of a slab in our DFT code, 3 runs (80 to 242 atoms): 177 to 1,369 s each on 16 vCPUs (AMD EPYC, Intel Xeon).", "r²SCAN+rVV10 single point of a slab in our DFT code (242 atoms): 311 s on 60 vCPUs (Intel Xeon).", "r²SCAN+rVV10 single point of a slab in our DFT code, 2 runs (80 to 162 atoms): 127 to 199 s each on 16 vCPUs (AMD EPYC, Intel Xeon)."]}